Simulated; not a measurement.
{"material": "P4₂/mnm SnO₂(101) on Pmn2₁ Te₂SO₇(110)", "family": "junctions of semiconductors and insulators", "design": {"substrate": "Te2SO7", "film": "SnO2", "fit": 1}, "method": "One abrupt interface between two stoichiometric slabs in vacuum, at 0 K, with the film strained to the substrate. Indices are on the axes of each space group's standard setting. Each crystal was relaxed beforehand in r²SCAN+rVV10 in VASP. The learned potential PET-MAD ranked its faces and endings, and with D3 chose the arrangement, and but for magnetic metals and some other magnets set the film's thinning and inner displacements and each slab's far face, which DFT holds as they are. r²SCAN+rVV10 in our DFT code (PAW, 480 eV, dipole correction) relaxed up to 6 Å on each side of the interface, and the same atoms of each slab alone, for up to three pairs of endings. The values are those of the pair with the highest work of separation less the cost of its two cuts, which is the potential's less what the bare slabs gain in DFT. Band edges are those of the unstrained bulk crystals in HSE06, plus any spin–orbit shift from r²SCAN in VASP, lined up by the atoms' potentials in each slab's middle, and followed to the interface along any field there.", "check_against_measurements": {"summary": "The valence offsets were compared with published measurements on 103 pairs, whatever face was measured, and the conduction offsets on 40, many of them derived from measured gaps. They were 0.91 and 0.93 eV off (root mean square). Half of the valence offsets were within 0.38 eV, but 19 missed by over 1 eV, and the worst by 3.9 eV. Sorted afterwards, those with a face that is said to be made neutral by a partly filled plane, or with a warning of a field, did no better than predicting no change, and those with a gap of over 6 eV were about 1.2 eV off. The work and the dipole are unchecked. About a fifth of the library was added after this comparison: most of its magnets, ordered alloys and semimetals, every crystal of over 24 atoms, and those with Pr, Nd or a noble gas.", "properties": {"valence offset": {"bar": "missed, with a mean error in a change of 0.92 eV, against a bar of 0.35 and 1.76 for predicting no change", "least_change_taken_as_resolved": "0.95 eV"}, "conduction offset": {"bar": "missed, with a mean error in a change of 0.70 eV, against a bar of 0.35 and 1.42 for predicting no change", "least_change_taken_as_resolved": "0.95 eV"}}}, "warnings": ["Nothing tests how far the two crystals would react in time, or whether this interface could be grown. Other faces, endings or oxygen contents can give very different values."], "substrate": {"formula": "Te2SO7", "space_group": "Pmn2_1", "lattice_lengths_A": [8.824, 6.931, 4.598], "face": "(110)", "cells_in_the_ending": 1, "outer_planes_before_relaxing": "O₂, O at 0.5 Å, TeS at 1.0 Å, TeO₂ at 1.6 Å", "on_the_relaxed_bare_face": "each element's outermost atom lies at a depth of 0.0 Å for O, 0.9 Å for Te and 1.3 Å for S", "hse06_gap_eV": 4.83, "r2scan_rvv10_gap_without_spin_orbit_coupling_eV": 4.11, "spin_orbit_coupling_included": true, "bare_ionisation_energy_eV": 8.31, "bare_electron_affinity_eV": 3.48}, "film": {"formula": "SnO2", "space_group": "P4_2/mnm", "lattice_lengths_A": [4.752, 4.752, 3.205], "face": "(101)", "cells_in_the_ending": 1, "outer_planes_before_relaxing": "O₂, Sn₂ at 0.8 Å, O₂ at 1.6 Å, O₂ at 2.7 Å", "on_the_relaxed_bare_face": "each element's outermost atom lies at a depth of 0.0 Å for O and 0.9 Å for Sn", "note": "The lattice lengths are the unstrained crystal's, and the bare levels the strained film's.", "hse06_gap_eV": 2.85, "r2scan_rvv10_gap_without_spin_orbit_coupling_eV": 1.75, "spin_orbit_coupling_included": true, "bare_ionisation_energy_eV": 8.81, "bare_electron_affinity_eV": 5.96}, "fit": "2 cells of SnO₂(101) on 1 of Te₂SO₇(110), with [010] along [001], in 51.6 Å² and 164 atoms; the film is strained by −2.1% and −3.2% in the plane and +2.2% along its normal", "values": {"valence_offset_eV": -1.02, "conduction_offset_eV": -2.99, "work_of_separation_J_per_m2": 1.06, "shortest_distance_across_A": 1.99, "interface_dipole_eV": -0.52, "alignment": "staggered (type II), with the lower conduction edge in SnO₂ and the higher valence edge in Te₂SO₇"}, "standard_errors": {}, "definitions": {"valence_offset_eV": "The film's valence edge less the substrate's.", "conduction_offset_eV": "The film's conduction edge less the substrate's.", "work_of_separation_J_per_m2": "The energy to part the interface into two relaxed slabs, with the film still strained.", "shortest_distance_across_A": "The shortest distance between an atom of the substrate and one of the film.", "interface_dipole_eV": "How far joining raises the film's levels against the substrate's, from where a common vacuum level puts them."}, "search": ["the learned potential PET-MAD, with D3's dispersion, relaxed 32 placings, and has a work of separation of 1.06 J/m² for this one", "Te₂SO₇ ends, before relaxing and in one cell of its face, in O₂, O at 0.5 Å, TeS at 1.0 Å, TeO₂ at 1.6 Å", "SnO₂ ends, before relaxing and in one cell of its face, in O₂, Sn₂ at 0.8 Å, O₂ at 1.6 Å, O₂ at 2.7 Å"], "other_endings": [], "bonding": "shortest distance across 1.99 Å (Sn–O, the film's atom first); contacts within 1.17 times their covalent radii and 0.7 Å of both atoms' shortest: Sn–O 3.9 per nm² at 1.99–2.13 Å, O–Te 3.9 per nm² at 2.06–2.28 Å", "structure": {"cell_A": [[4.598, 0.0, 0.0], [0.0, 11.221, 0.0], [0.0, 0.0, 53.76]], "symbols": "O O O Te S O Te O O O O O O Te O S Te O O O O O O Te S O Te O O O O O O Te O S Te O O O O O O Te S O Te O O O O O O Te O S Te O O O O O O Te S O Te O O O O O O Te O S Te O O O O O Sn Sn O O O O Sn Sn O O O O Sn Sn O O O O Sn Sn O O O O Sn Sn O O O O Sn Sn O O O O Sn Sn O O O O Sn Sn O O O O Sn Sn O O O O Sn Sn O O O O Sn Sn O O O O Sn Sn O O O O Sn Sn O O O O Sn Sn O O", "substrate_atoms": 80, "positions_from_the_learned_potential_A": [[0.28, 1.24, 7.0], [1.91, 3.86, 6.63], [3.41, 10.55, 7.27], [0.36, 3.75, 7.5], [4.25, 0.35, 7.95], [0.48, 5.65, 8.13], [2.21, 8.93, 8.37], [3.87, 8.0, 8.33], [0.66, 10.86, 8.78], [3.39, 1.17, 8.87], [1.04, 3.09, 9.39], [3.0, 4.51, 9.51], [1.58, 7.55, 9.66], [4.5, 6.62, 9.66], [2.77, 9.85, 9.95], [1.92, 3.96, 10.31], [2.27, 0.39, 10.64], [1.07, 5.04, 10.88], [4.0, 0.44, 11.46], [2.37, 3.08, 11.38], [0.14, 8.0, 12.26], [1.7, 10.61, 12.32], [3.4, 6.07, 12.75], [4.58, 10.69, 13.13], [4.24, 7.16, 13.34], [0.42, 1.23, 13.74], [2.28, 4.47, 13.9], [4.0, 3.67, 14.02], [0.72, 6.54, 14.12], [3.4, 7.99, 14.25], [1.1, 9.95, 14.96], [3.02, 0.17, 15.09], [1.7, 3.04, 15.19], [4.58, 2.25, 15.31], [2.72, 5.48, 15.47], [1.94, 10.78, 15.87], [2.28, 7.25, 16.09], [1.1, 0.64, 16.46], [4.0, 7.32, 16.89], [2.43, 9.93, 16.95], [0.14, 3.72, 17.71], [1.7, 6.33, 17.77], [3.4, 1.79, 18.2], [4.58, 6.4, 18.58], [4.24, 2.88, 18.79], [0.42, 8.17, 19.19], [2.28, 0.19, 19.35], [4.0, 10.61, 19.47], [0.72, 2.26, 19.57], [3.4, 3.71, 19.7], [1.1, 5.66, 20.41], [3.02, 7.11, 20.54], [1.7, 9.98, 20.64], [4.58, 9.19, 20.76], [2.72, 1.2, 20.92], [1.94, 6.5, 21.32], [2.28, 2.97, 21.54], [1.1, 7.58, 21.91], [4.0, 3.04, 22.34], [2.43, 5.65, 22.4], [0.02, 10.76, 23.17], [1.73, 2.06, 23.24], [3.25, 8.88, 23.73], [4.58, 2.12, 24.04], [4.12, 9.98, 24.33], [0.41, 3.95, 24.57], [2.23, 7.32, 24.87], [4.01, 6.52, 25.0], [0.63, 9.31, 25.03], [3.35, 10.81, 25.24], [1.16, 1.43, 25.97], [3.17, 2.79, 25.95], [1.73, 5.73, 26.05], [4.6, 4.99, 26.14], [2.48, 8.16, 26.57], [2.03, 2.32, 26.75], [1.62, 9.76, 27.47], [1.3, 3.51, 27.23], [3.35, 9.95, 28.16], [2.55, 1.59, 27.93], [3.32, 5.28, 47.13], [2.62, 2.48, 47.13], [1.99, 6.46, 46.23], [3.95, 3.65, 46.23], [0.39, 1.97, 45.48], [0.95, 4.78, 45.48], [3.23, 3.48, 44.33], [2.71, 6.29, 44.33], [1.8, 4.65, 43.55], [4.15, 1.84, 43.55], [0.44, 5.85, 42.68], [0.9, 3.04, 42.68], [3.18, 1.7, 41.7], [2.76, 4.51, 41.7], [1.82, 2.92, 40.83], [4.12, 5.72, 40.83], [0.46, 4.13, 39.96], [0.88, 6.94, 39.96], [3.18, 5.56, 38.98], [2.76, 2.76, 38.98], [1.82, 6.77, 38.11], [4.12, 3.97, 38.11], [0.46, 2.38, 37.25], [0.88, 5.18, 37.25], [3.18, 3.81, 36.26], [2.76, 6.61, 36.26], [1.82, 5.02, 35.4], [4.12, 2.21, 35.4], [0.46, 6.23, 34.53], [0.88, 3.43, 34.53], [3.23, 2.09, 33.53], [2.73, 4.89, 33.54], [1.83, 3.25, 32.7], [4.08, 6.09, 32.7], [0.42, 4.48, 31.92], [0.97, 1.62, 31.88], [3.22, 5.92, 30.76], [2.6, 3.25, 30.75], [1.76, 1.53, 29.93], [4.28, 4.23, 30.08], [0.16, 2.52, 29.31], [0.8, 5.56, 29.05], [3.32, 10.89, 47.13], [2.62, 8.09, 47.13], [1.99, 0.85, 46.23], [3.95, 9.26, 46.23], [0.39, 7.58, 45.48], [0.95, 10.39, 45.48], [3.23, 9.09, 44.33], [2.71, 0.68, 44.33], [1.8, 10.26, 43.55], [4.15, 7.45, 43.55], [0.44, 0.24, 42.68], [0.9, 8.65, 42.68], [3.18, 7.31, 41.7], [2.76, 10.12, 41.7], [1.82, 8.53, 40.83], [4.12, 0.11, 40.83], [0.46, 9.74, 39.96], [0.88, 1.32, 39.96], [3.18, 11.17, 38.98], [2.76, 8.37, 38.98], [1.82, 1.16, 38.11], [4.12, 9.58, 38.11], [0.46, 7.99, 37.25], [0.88, 10.79, 37.25], [3.18, 9.42, 36.26], [2.76, 1.0, 36.26], [1.82, 10.63, 35.4], [4.12, 7.82, 35.4], [0.46, 0.62, 34.53], [0.88, 9.04, 34.53], [3.18, 7.69, 33.55], [2.74, 10.5, 33.53], [1.83, 8.9, 32.68], [4.13, 0.48, 32.68], [0.42, 10.05, 31.84], [0.86, 7.3, 31.81], [3.22, 0.37, 30.81], [2.81, 8.64, 30.8], [1.72, 7.02, 30.01], [4.12, 9.95, 29.99], [0.85, 8.48, 28.85], [1.04, 11.0, 29.2]], "relaxed_positions_A": [[0.28, 1.24, 7.0], [1.91, 3.86, 6.63], [3.41, 10.55, 7.27], [0.36, 3.75, 7.5], [4.25, 0.35, 7.95], [0.48, 5.65, 8.13], [2.21, 8.93, 8.37], [3.87, 8.0, 8.33], [0.66, 10.86, 8.78], [3.39, 1.17, 8.87], [1.04, 3.09, 9.39], [3.0, 4.51, 9.51], [1.58, 7.55, 9.66], [4.5, 6.62, 9.66], [2.77, 9.85, 9.95], [1.92, 3.96, 10.31], [2.27, 0.39, 10.64], [1.07, 5.04, 10.88], [4.0, 0.44, 11.46], [2.37, 3.08, 11.38], [0.14, 8.0, 12.26], [1.7, 10.61, 12.32], [3.4, 6.07, 12.75], [4.58, 10.69, 13.13], [4.24, 7.16, 13.34], [0.42, 1.23, 13.74], [2.28, 4.47, 13.9], [4.0, 3.67, 14.02], [0.72, 6.54, 14.12], [3.4, 7.99, 14.25], [1.1, 9.95, 14.96], [3.02, 0.17, 15.09], [1.7, 3.04, 15.19], [4.58, 2.25, 15.31], [2.72, 5.48, 15.47], [1.94, 10.78, 15.87], [2.28, 7.25, 16.09], [1.1, 0.64, 16.46], [4.0, 7.32, 16.89], [2.43, 9.93, 16.95], [0.14, 3.72, 17.71], [1.7, 6.33, 17.77], [3.4, 1.79, 18.2], [4.58, 6.4, 18.58], [4.24, 2.88, 18.79], [0.42, 8.17, 19.19], [2.28, 0.19, 19.35], [4.0, 10.61, 19.47], [0.72, 2.26, 19.57], [3.4, 3.71, 19.7], [1.1, 5.66, 20.41], [3.02, 7.11, 20.54], [1.7, 9.98, 20.64], [4.58, 9.19, 20.76], [2.72, 1.2, 20.92], [1.94, 6.5, 21.32], [2.28, 2.97, 21.54], [1.1, 7.58, 21.91], [4.0, 3.04, 22.34], [2.43, 5.65, 22.4], [0.0, 10.76, 23.23], [1.73, 2.07, 23.25], [3.23, 8.88, 23.75], [4.58, 2.14, 24.02], [4.09, 9.97, 24.37], [0.4, 3.97, 24.58], [2.2, 7.31, 24.84], [3.96, 6.5, 24.97], [0.59, 9.27, 25.07], [3.31, 10.79, 25.29], [1.15, 1.43, 26.0], [3.15, 2.81, 25.94], [1.67, 5.77, 26.06], [4.56, 5.0, 26.13], [2.48, 8.16, 26.54], [2.02, 2.35, 26.76], [1.66, 9.75, 27.4], [1.28, 3.53, 27.25], [3.36, 9.93, 28.15], [2.58, 1.63, 27.94], [3.34, 5.29, 47.13], [2.64, 2.49, 47.12], [2.01, 6.46, 46.22], [3.97, 3.66, 46.22], [0.41, 1.98, 45.47], [0.97, 4.78, 45.47], [3.25, 3.49, 44.32], [2.73, 6.29, 44.32], [1.81, 4.65, 43.54], [4.17, 1.85, 43.54], [0.46, 5.85, 42.67], [0.92, 3.05, 42.67], [3.2, 1.71, 41.69], [2.78, 4.52, 41.69], [1.84, 2.92, 40.82], [4.14, 5.73, 40.82], [0.48, 4.14, 39.95], [0.9, 6.94, 39.95], [3.2, 5.57, 38.97], [2.78, 2.76, 38.97], [1.84, 6.78, 38.1], [4.14, 3.97, 38.11], [0.48, 2.38, 37.24], [0.9, 5.19, 37.24], [3.2, 3.81, 36.26], [2.78, 6.62, 36.25], [1.84, 5.02, 35.39], [4.14, 2.22, 35.39], [0.48, 6.24, 34.52], [0.9, 3.43, 34.52], [3.25, 2.1, 33.53], [2.74, 4.9, 33.53], [1.85, 3.26, 32.68], [4.1, 6.1, 32.69], [0.43, 4.49, 31.92], [0.99, 1.62, 31.88], [3.23, 5.93, 30.76], [2.62, 3.27, 30.74], [1.78, 1.54, 29.91], [4.29, 4.25, 30.06], [0.17, 2.54, 29.34], [0.82, 5.58, 29.06], [3.34, 10.9, 47.13], [2.64, 8.1, 47.12], [2.01, 0.85, 46.22], [3.97, 9.27, 46.22], [0.41, 7.59, 45.47], [0.97, 10.39, 45.47], [3.25, 9.1, 44.32], [2.73, 0.68, 44.32], [1.81, 10.26, 43.54], [4.17, 7.46, 43.54], [0.46, 0.24, 42.67], [0.92, 8.66, 42.67], [3.2, 7.32, 41.69], [2.78, 10.13, 41.69], [1.84, 8.53, 40.82], [4.14, 0.12, 40.82], [0.48, 9.75, 39.95], [0.9, 1.33, 39.95], [3.2, 11.18, 38.97], [2.78, 8.37, 38.97], [1.84, 1.17, 38.1], [4.14, 9.58, 38.11], [0.48, 7.99, 37.24], [0.9, 10.8, 37.24], [3.2, 9.42, 36.26], [2.78, 1.01, 36.25], [1.84, 10.63, 35.39], [4.14, 7.83, 35.39], [0.48, 0.63, 34.52], [0.9, 9.04, 34.52], [3.19, 7.69, 33.55], [2.77, 10.5, 33.53], [1.86, 8.91, 32.66], [4.14, 0.49, 32.66], [0.44, 10.05, 31.83], [0.88, 7.31, 31.81], [3.23, 0.38, 30.8], [2.84, 8.65, 30.8], [1.74, 7.05, 29.99], [4.15, 9.97, 29.96], [0.88, 8.49, 28.82], [1.05, 11.03, 29.19]], "largest_force_eV_per_A": 0.189}, "run_times": ["structure search with the learned potential PET-MAD and D3 (164 atoms): 694 s on 16 vCPUs (AMD EPYC).", "r²SCAN+rVV10 potentials and edges of a bulk crystal in our DFT code, 2 runs (6 to 20 atoms): 6 to 8 s each on 16 vCPUs (AMD EPYC, Intel Xeon).", "HSE06 band edges of a bulk crystal in our DFT code, 2 runs (6 to 20 atoms): 5 to 12 s each on 16 vCPUs (AMD EPYC, Intel Xeon).", "r²SCAN+rVV10 relaxation of a slab in our DFT code, 3 runs (80 to 164 atoms): 60 to 962 s each on 16 vCPUs (AMD EPYC).", "r²SCAN+rVV10 single point of a slab in our DFT code, 3 runs (80 to 164 atoms): 33 to 190 s each on 16 vCPUs (AMD EPYC)."]}